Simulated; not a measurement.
{"material": "Fd-3m MgRh₂O₄(110) on Fm-3m Mg₂Si(110)", "family": "junctions of semiconductors and insulators", "design": {"substrate": "Mg2Si", "film": "MgRh2O4", "fit": 1}, "method": "One abrupt interface between two stoichiometric slabs in vacuum, at 0 K, with the film strained to the substrate. Indices are on the axes of each space group's standard setting. Each crystal was relaxed beforehand in r²SCAN+rVV10 in VASP. The learned potential PET-MAD ranked its faces and endings, and with D3 chose the arrangement, and but for magnetic metals and some other magnets set the film's thinning and inner displacements and each slab's far face, which DFT holds as they are. r²SCAN+rVV10 in our DFT code (PAW, 480 eV, dipole correction) relaxed up to 6 Å on each side of the interface, and the same atoms of each slab alone, for up to three pairs of endings. The values are those of the pair with the highest work of separation less the cost of its two cuts, which is the potential's less what the bare slabs gain in DFT. Band edges are those of the unstrained bulk crystals in HSE06, plus any spin–orbit shift from r²SCAN in VASP, lined up by the atoms' potentials in each slab's middle, and followed to the interface along any field there.", "check_against_measurements": {"summary": "The valence offsets were compared with published measurements on 103 pairs, whatever face was measured, and the conduction offsets on 40, many of them derived from measured gaps. They were 0.91 and 0.93 eV off (root mean square). Half of the valence offsets were within 0.38 eV, but 19 missed by over 1 eV, and the worst by 3.9 eV. Sorted afterwards, those with a face that is said to be made neutral by a partly filled plane, or with a warning of a field, did no better than predicting no change, and those with a gap of over 6 eV were about 1.2 eV off. The work and the dipole are unchecked. About a fifth of the library was added after this comparison: most of its magnets, ordered alloys and semimetals, every crystal of over 24 atoms, and those with Pr, Nd or a noble gas.", "properties": {"valence offset": {"bar": "missed, with a mean error in a change of 0.92 eV, against a bar of 0.35 and 1.76 for predicting no change", "least_change_taken_as_resolved": "0.95 eV"}, "conduction offset": {"bar": "missed, with a mean error in a change of 0.70 eV, against a bar of 0.35 and 1.42 for predicting no change", "least_change_taken_as_resolved": "0.95 eV"}}}, "known_limit": "Our DFT code often warns that a k-mesh, which is shifted off Γ, lacks the crystal's symmetry. For 107 bulk crystals with that warning, the HSE06 gaps were within 0.1 eV of VASP's. Its effect on the slabs is untested.", "warnings": ["Nothing tests how far the two crystals would react in time, or whether this interface could be grown. Other faces, endings or oxygen contents can give very different values."], "caution": "Some of these results are doubtful; see the notes after them.", "substrate": {"formula": "Mg2Si", "space_group": "Fm-3m", "lattice_lengths_A": [6.322, 6.322, 6.322], "face": "(110)", "cells_in_the_ending": 1, "outer_planes_before_relaxing": "Mg₂Si, Mg₂Si at 2.2 Å", "on_the_relaxed_bare_face": "each element's outermost atom lies at a depth of 0.0 Å for Si and 0.1 Å for Mg", "hse06_gap_eV": 0.54, "r2scan_rvv10_gap_without_spin_orbit_coupling_eV": 0.4, "spin_orbit_coupling_included": false, "bare_ionisation_energy_eV": 4.21, "bare_electron_affinity_eV": 3.67}, "film": {"formula": "MgRh2O4", "space_group": "Fd-3m", "lattice_lengths_A": [8.526, 8.526, 8.526], "face": "(110)", "cells_in_the_ending": 1, "outer_planes_before_relaxing": "MgRhO₂, Rh₂O₄ at 1.5 Å (the cut goes through a plane of Mg₂Rh₂O₄, and leaves it partly filled, with MgRhO₂)", "on_the_relaxed_bare_face": "each element's outermost atom lies at a depth of 0.0 Å for O, 0.3 Å for Mg and 0.5 Å for Rh", "note": "The lattice lengths are the unstrained crystal's, and the bare levels the strained film's.", "hse06_gap_eV": 3.12, "r2scan_rvv10_gap_without_spin_orbit_coupling_eV": 1.57, "spin_orbit_coupling_included": true, "bare_ionisation_energy_eV": 6.54, "bare_electron_affinity_eV": 3.42}, "fit": "1 cell of MgRh₂O₄(110) on 2 of Mg₂Si(110), with [1-10] along [001], in 56.5 Å² and 172 atoms; the film is strained by +4.9% and +4.9% in the plane and −4.1% along its normal", "values": {"valence_offset_eV": -1.44, "conduction_offset_eV": 1.14, "work_of_separation_J_per_m2": 4.09, "shortest_distance_across_A": 1.72, "interface_dipole_eV": 0.9, "alignment": "straddling (type I), with the lower conduction edge in Mg₂Si and the higher valence edge in Mg₂Si"}, "standard_errors": {}, "definitions": {"valence_offset_eV": "The film's valence edge less the substrate's.", "conduction_offset_eV": "The film's conduction edge less the substrate's.", "work_of_separation_J_per_m2": "The energy to part the interface into two relaxed slabs, with the film still strained.", "shortest_distance_across_A": "The shortest distance between an atom of the substrate and one of the film.", "interface_dipole_eV": "How far joining raises the film's levels against the substrate's, from where a common vacuum level puts them."}, "search": ["the learned potential PET-MAD, with D3's dispersion, relaxed 30 placings of 3 pairs of endings, and has a work of separation of 4.17 J/m² for this one", "Mg₂Si ends, before relaxing and in one cell of its face, in Mg₂Si, Mg₂Si at 2.2 Å", "MgRh₂O₄ ends, before relaxing and in one cell of its face, in MgRhO₂, Rh₂O₄ at 1.5 Å (the cut goes through a plane of Mg₂Rh₂O₄, and leaves it partly filled, with MgRhO₂)"], "other_endings": ["in the same DFT with MgRh₂O₄ ending in RhO₂, Mg₂Rh₂O₄ at 1.6 Å (the cut goes through a plane of Rh₂O₄, and leaves it partly filled, with RhO₂), which ranks 0.38 J/m² behind: valence offset −1.31 eV, conduction offset +1.27 eV, dipole +0.56 eV and work of separation 3.59 J/m², with a bare ionisation energy of 6.08 eV for MgRh₂O₄ and O–Mg nearest across (its joined cell's furthest atom, of Rh, moved 1.75 Å; less sure, for a field in a slab, next to no gap in the joined cell, states deep in a bare slab's gap, a rearranged joined cell, a rearranged bare slab and the start of a reaction or of mixing)", "in the same DFT with MgRh₂O₄ ending in RhO₂, Mg₂Rh₂O₄ at 1.5 Å, Rh₂O₄ at 3.0 Å (the cut goes through a plane of Rh₂O₄, and leaves it partly filled, with RhO₂), which ranks 0.57 J/m² behind: valence offset −1.55 eV, conduction offset +1.03 eV, dipole +0.49 eV and work of separation 3.53 J/m², with a bare ionisation energy of 6.25 eV for MgRh₂O₄ and O–Si nearest across (its joined cell's furthest atom, of Rh, moved 2.54 Å; less sure, for next to no gap in the joined cell, states deep in a bare slab's gap, a rearranged joined cell and the start of a reaction or of mixing)"], "bonding": "shortest distance across 1.72 Å (O–Si, the film's atom first); contacts within 1.17 times their covalent radii and 0.7 Å of both atoms' shortest: O–Si 1.8 per nm² at 1.72 Å, O–Mg 15.9 per nm² at 1.92–2.19 Å, Rh–Si 5.3 per nm² at 2.26–2.54 Å, Rh–Mg 7.1 per nm² at 2.50–2.74 Å", "structure": {"cell_A": [[0.0, 6.322, 0.0], [-8.94, 0.0, 0.0], [0.0, 0.0, 57.6]], "symbols": "Mg Mg Si Mg Mg Si Mg Mg Si Mg Mg Si Mg Mg Si Mg Mg Si Mg Mg Si Mg Mg Si Mg Mg Si Mg Mg Si Mg Mg Si Mg Mg Si Mg Mg Si Mg Mg Si Mg Mg Si Mg Mg Si Mg Mg Si Mg Mg Si Mg Mg Si Mg Mg Si Mg Rh O O O O Rh Rh O O Mg Mg Rh Rh O O O O O O Rh Rh O O Mg Mg Rh Rh O O O O O O Rh Rh O O Mg Mg Rh Rh O O O O O O Rh Rh O O Mg Mg Rh Rh O O O O O O Rh Rh O O Mg Mg Rh Rh O O O O O O Rh Rh O O Mg Mg Rh Rh O O O O O O Rh Rh O O Mg Mg Rh Rh O O O O O O Rh Rh O O Mg Rh O O", "substrate_atoms": 60, "positions_from_the_learned_potential_A": [[-4.47, 4.61, 7.06], [-4.47, 1.7, 7.06], [-2.24, 3.16, 6.94], [-2.23, 1.61, 9.18], [-2.23, 4.72, 9.18], [-4.47, 0.0, 9.16], [-4.47, 4.74, 11.43], [-4.47, 1.58, 11.43], [-2.24, 3.16, 11.43], [-2.24, 1.58, 13.67], [-2.24, 4.74, 13.67], [-4.47, 0.0, 13.67], [-4.47, 4.74, 15.9], [-4.47, 1.58, 15.9], [-2.24, 3.16, 15.9], [-2.24, 1.58, 18.14], [-2.24, 4.74, 18.14], [-4.47, 0.0, 18.14], [-4.47, 4.74, 20.37], [-4.47, 1.58, 20.37], [-2.24, 3.16, 20.37], [-2.23, 1.55, 22.6], [-2.2, 4.72, 22.66], [-4.46, 6.3, 22.56], [-4.52, 4.64, 24.8], [-4.53, 1.71, 24.66], [-2.15, 3.14, 24.86], [-2.97, 2.26, 27.43], [-2.14, 4.86, 27.05], [-4.07, 0.12, 26.56], [-0.0, 4.61, 7.06], [-0.0, 1.7, 7.06], [-6.71, 3.16, 6.94], [-6.7, 1.61, 9.18], [-6.7, 4.72, 9.18], [-8.94, 0.0, 9.16], [0.0, 4.74, 11.43], [0.0, 1.58, 11.43], [-6.71, 3.16, 11.43], [-6.71, 1.58, 13.67], [-6.71, 4.74, 13.67], [0.0, 0.0, 13.67], [0.0, 4.74, 15.9], [0.0, 1.58, 15.9], [-6.71, 3.16, 15.9], [-6.71, 1.58, 18.14], [-6.71, 4.74, 18.14], [0.0, 0.0, 18.14], [0.0, 4.74, 20.37], [0.0, 1.58, 20.37], [-6.71, 3.16, 20.37], [-6.72, 1.57, 22.59], [-6.74, 4.71, 22.66], [-8.94, 6.3, 22.57], [-8.87, 4.87, 24.99], [-8.87, 1.53, 24.68], [-6.78, 3.16, 24.9], [-6.81, 3.37, 27.81], [-7.03, 0.27, 28.0], [-0.62, 0.6, 27.21], [-1.39, 1.81, 50.39], [-7.35, 0.49, 50.33], [-0.58, 3.5, 50.62], [-0.37, 0.16, 50.66], [-6.98, 1.97, 49.31], [-7.42, 5.15, 49.41], [-0.51, 4.92, 49.4], [-5.09, 1.75, 49.32], [-2.96, 1.79, 49.24], [-2.51, 4.97, 49.16], [-6.04, 4.99, 47.99], [-8.38, 1.85, 47.85], [-2.74, 3.41, 47.92], [-2.73, 0.22, 47.91], [-0.66, 0.18, 47.89], [-4.82, 0.35, 47.92], [-0.66, 3.47, 47.91], [-4.78, 3.4, 47.86], [-2.55, 4.97, 46.57], [-2.89, 1.82, 46.56], [-4.95, 1.83, 46.51], [-0.48, 4.98, 46.51], [-7.33, 4.97, 46.4], [-7.04, 1.82, 46.38], [-1.57, 1.81, 45.06], [-3.86, 4.97, 45.06], [-7.19, 0.23, 45.06], [-7.19, 3.4, 45.05], [-5.09, 3.29, 45.06], [-0.34, 3.5, 45.05], [-5.1, 0.34, 45.06], [-0.34, 0.12, 45.06], [-7.04, 1.81, 43.71], [-7.33, 4.98, 43.71], [-0.48, 4.97, 43.61], [-4.95, 1.81, 43.61], [-2.86, 1.82, 43.51], [-2.57, 4.97, 43.51], [-6.04, 4.97, 42.17], [-8.33, 1.81, 42.17], [-2.72, 3.39, 42.17], [-2.72, 0.23, 42.16], [-0.62, 0.13, 42.16], [-4.81, 0.34, 42.16], [-0.63, 3.5, 42.17], [-4.81, 3.28, 42.17], [-2.57, 4.97, 40.82], [-2.86, 1.82, 40.82], [-4.95, 1.81, 40.72], [-0.48, 4.97, 40.72], [-7.33, 4.98, 40.62], [-7.04, 1.81, 40.62], [-1.57, 1.81, 39.28], [-3.86, 4.97, 39.28], [-7.19, 0.23, 39.28], [-7.19, 3.4, 39.27], [-5.09, 3.29, 39.27], [-0.34, 3.5, 39.27], [-5.1, 0.34, 39.28], [-0.34, 0.12, 39.28], [-7.04, 1.81, 37.93], [-7.33, 4.98, 37.93], [-0.48, 4.97, 37.83], [-4.95, 1.81, 37.83], [-2.86, 1.82, 37.73], [-2.57, 4.97, 37.73], [-6.04, 4.97, 36.39], [-8.33, 1.81, 36.38], [-2.72, 3.39, 36.39], [-2.72, 0.23, 36.38], [-0.62, 0.13, 36.38], [-4.81, 0.34, 36.38], [-0.63, 3.5, 36.39], [-4.81, 3.28, 36.38], [-2.57, 4.97, 35.04], [-2.86, 1.82, 35.04], [-4.95, 1.81, 34.94], [-0.48, 4.97, 34.94], [-7.33, 4.98, 34.84], [-7.04, 1.81, 34.84], [-1.57, 1.81, 33.5], [-3.86, 4.97, 33.49], [-7.19, 0.23, 33.49], [-7.19, 3.4, 33.49], [-5.09, 3.29, 33.49], [-0.34, 3.5, 33.49], [-5.1, 0.34, 33.5], [-0.34, 0.12, 33.49], [-7.02, 1.82, 32.14], [-7.4, 4.98, 32.22], [-0.48, 4.97, 32.03], [-4.95, 1.8, 32.06], [-2.87, 1.79, 31.94], [-2.54, 4.97, 31.95], [-6.24, 4.95, 30.76], [-8.36, 1.85, 30.56], [-2.63, 3.38, 30.61], [-2.66, 0.22, 30.61], [-0.61, 0.18, 30.65], [-4.81, 0.17, 30.62], [-0.59, 3.48, 30.62], [-4.8, 3.4, 30.56], [-2.42, 4.96, 29.18], [-2.89, 1.79, 29.33], [-4.92, 1.79, 29.24], [-0.33, 5.12, 28.85], [-7.11, 4.93, 28.98], [-7.0, 1.86, 29.08], [-4.37, 4.87, 28.96], [-0.5, 2.86, 26.72], [-4.74, 3.28, 27.85], [-5.05, 0.16, 27.96]], "relaxed_positions_A": [[-4.47, 4.61, 7.06], [-4.47, 1.7, 7.06], [-2.24, 3.16, 6.94], [-2.23, 1.61, 9.18], [-2.23, 4.72, 9.18], [-4.47, 0.0, 9.16], [-4.47, 4.74, 11.43], [-4.47, 1.58, 11.43], [-2.24, 3.16, 11.43], [-2.24, 1.58, 13.67], [-2.24, 4.74, 13.67], [-4.47, 0.0, 13.67], [-4.47, 4.74, 15.9], [-4.47, 1.58, 15.9], [-2.24, 3.16, 15.9], [-2.24, 1.58, 18.14], [-2.24, 4.74, 18.14], [-4.47, 0.0, 18.14], [-4.47, 4.74, 20.37], [-4.47, 1.58, 20.37], [-2.24, 3.16, 20.37], [-2.24, 1.58, 22.6], [-2.23, 4.73, 22.66], [-4.48, 6.31, 22.61], [-4.55, 4.62, 24.89], [-4.55, 1.71, 24.74], [-2.14, 3.18, 24.9], [-2.97, 2.28, 27.46], [-2.06, 4.88, 27.09], [-4.05, 0.1, 26.62], [-0.0, 4.61, 7.06], [-0.0, 1.7, 7.06], [-6.71, 3.16, 6.94], [-6.7, 1.61, 9.18], [-6.7, 4.72, 9.18], [-8.94, 0.0, 9.16], [0.0, 4.74, 11.43], [0.0, 1.58, 11.43], [-6.71, 3.16, 11.43], [-6.71, 1.58, 13.67], [-6.71, 4.74, 13.67], [0.0, 0.0, 13.67], [0.0, 4.74, 15.9], [0.0, 1.58, 15.9], [-6.71, 3.16, 15.9], [-6.71, 1.58, 18.14], [-6.71, 4.74, 18.14], [0.0, 0.0, 18.14], [0.0, 4.74, 20.37], [0.0, 1.58, 20.37], [-6.71, 3.16, 20.37], [-6.72, 1.57, 22.6], [-6.73, 4.7, 22.65], [-8.95, 6.3, 22.57], [-8.88, 4.8, 24.85], [-8.92, 1.54, 24.65], [-6.82, 3.15, 24.94], [-6.84, 3.36, 27.9], [-6.99, 0.28, 28.11], [-0.58, 0.7, 27.4], [-1.37, 1.82, 50.44], [-7.34, 0.5, 50.38], [-0.57, 3.51, 50.67], [-0.36, 0.17, 50.71], [-6.96, 1.98, 49.35], [-7.4, 5.16, 49.45], [-0.5, 4.93, 49.44], [-5.08, 1.76, 49.37], [-2.95, 1.8, 49.29], [-2.49, 4.98, 49.21], [-6.03, 5.0, 48.04], [-8.37, 1.86, 47.9], [-2.72, 3.42, 47.96], [-2.72, 0.23, 47.96], [-0.65, 0.19, 47.93], [-4.8, 0.36, 47.97], [-0.64, 3.48, 47.95], [-4.77, 3.41, 47.91], [-2.54, 4.98, 46.62], [-2.88, 1.83, 46.61], [-4.94, 1.84, 46.55], [-0.46, 4.99, 46.56], [-7.31, 4.98, 46.44], [-7.03, 1.83, 46.43], [-1.56, 1.82, 45.1], [-3.85, 4.98, 45.1], [-7.17, 0.24, 45.1], [-7.17, 3.4, 45.1], [-5.08, 3.3, 45.1], [-0.33, 3.51, 45.1], [-5.08, 0.35, 45.1], [-0.33, 0.13, 45.1], [-7.03, 1.82, 43.76], [-7.32, 4.99, 43.76], [-0.47, 4.98, 43.66], [-4.94, 1.82, 43.66], [-2.85, 1.82, 43.56], [-2.56, 4.98, 43.56], [-6.03, 4.98, 42.21], [-8.32, 1.82, 42.21], [-2.7, 3.4, 42.21], [-2.7, 0.24, 42.21], [-0.61, 0.13, 42.21], [-4.8, 0.35, 42.21], [-0.61, 3.51, 42.21], [-4.8, 3.29, 42.21], [-2.56, 4.98, 40.87], [-2.85, 1.82, 40.86], [-4.94, 1.82, 40.77], [-0.47, 4.98, 40.77], [-7.32, 4.99, 40.67], [-7.03, 1.82, 40.67], [-1.56, 1.82, 39.32], [-3.85, 4.98, 39.32], [-7.17, 0.24, 39.32], [-7.17, 3.4, 39.32], [-5.08, 3.3, 39.32], [-0.33, 3.51, 39.32], [-5.08, 0.35, 39.32], [-0.33, 0.13, 39.32], [-7.03, 1.82, 37.98], [-7.32, 4.99, 37.97], [-0.47, 4.98, 37.88], [-4.94, 1.82, 37.88], [-2.85, 1.82, 37.78], [-2.56, 4.98, 37.78], [-6.03, 4.98, 36.43], [-8.32, 1.82, 36.43], [-2.7, 3.4, 36.43], [-2.7, 0.24, 36.43], [-0.61, 0.13, 36.43], [-4.8, 0.35, 36.43], [-0.61, 3.51, 36.43], [-4.8, 3.29, 36.43], [-2.56, 4.98, 35.09], [-2.85, 1.82, 35.08], [-4.94, 1.82, 34.99], [-0.47, 4.98, 34.99], [-7.32, 4.99, 34.89], [-7.03, 1.82, 34.89], [-1.56, 1.82, 33.54], [-3.85, 4.98, 33.54], [-7.17, 0.24, 33.54], [-7.17, 3.4, 33.54], [-5.08, 3.3, 33.54], [-0.33, 3.51, 33.54], [-5.08, 0.35, 33.54], [-0.33, 0.13, 33.54], [-7.01, 1.82, 32.21], [-7.38, 4.98, 32.27], [-0.47, 4.97, 32.08], [-4.93, 1.81, 32.11], [-2.87, 1.79, 31.99], [-2.52, 4.97, 31.99], [-6.18, 4.95, 30.83], [-8.35, 1.85, 30.64], [-2.61, 3.38, 30.67], [-2.63, 0.22, 30.67], [-0.58, 0.16, 30.7], [-4.78, 0.16, 30.7], [-0.59, 3.44, 30.74], [-4.77, 3.43, 30.62], [-2.39, 4.96, 29.25], [-2.86, 1.8, 29.39], [-4.91, 1.79, 29.32], [-0.28, 5.19, 28.88], [-7.08, 4.94, 29.07], [-6.97, 1.86, 29.2], [-4.35, 4.85, 28.99], [-0.41, 2.86, 26.73], [-4.76, 3.26, 27.92], [-5.02, 0.17, 28.04]], "largest_force_eV_per_A": 0.061}, "notes_on_the_results": {"warnings": ["The slab of MgRh₂O₄ carries a field, by which its levels are put 0.21 eV lower at the interface than in its middle. The values are less sure for that.", "In the slab of MgRh₂O₄, the elements' potentials have shifted from the bulk's by amounts that differ by 0.37 eV, and their mean places its edges.", "Alone, the slab of MgRh₂O₄ has states deep in its gap, as a face that isn't fully reconstructed does. Its bare levels, the dipole and the work may therefore be far from a real surface's, and so may the line-up where the crystals hardly bond.", "The joined cell has next to no gap in r²SCAN, so the offsets depend on how the states there are filled.", "The joined cell has rearranged, moving an atom of Mg in Mg₂Si by 2.1 Å and an atom of Rh in MgRh₂O₄ by 2.5 Å, and another search could end elsewhere.", "The crystals have begun to react or mix, and the values include that. These atoms have lost at least half of their shortest bonds to their own crystal, and are bonded to the other: 1 Mg of Mg₂Si (from Si to O) and 1 Rh of MgRh₂O₄ (from O to Si).", "Alone, the slab of MgRh₂O₄ has rearranged, moving an atom of Rh by 2.9 Å. Its bare levels are that slab's, and the work is measured against it."]}, "run_times": ["structure search with the learned potential PET-MAD and D3 (172 atoms): 361 s on 16 vCPUs (Intel Xeon).", "r²SCAN+rVV10 potentials and edges of a bulk crystal in our DFT code, 2 runs (3 to 14 atoms): 5 to 6 s each on 16 vCPUs (AMD EPYC).", "HSE06 band edges of a bulk crystal in our DFT code, 2 runs (3 to 14 atoms): 7 to 12 s each on 16 vCPUs (AMD EPYC).", "r²SCAN+rVV10 relaxation of a slab in our DFT code, 7 runs (60 to 172 atoms): 44 to 1,008 s each on 16 vCPUs (Intel Xeon).", "r²SCAN+rVV10 single point of a slab in our DFT code, 7 runs (60 to 172 atoms): 52 to 611 s each on 16 vCPUs (Intel Xeon)."]}